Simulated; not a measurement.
{"formula": "RaGaSnH", "space_group": "P3m1", "property": "effective masses", "method": {"name": "r²SCAN+rVV10 without spin–orbit coupling or phonons, as the bare bands' conductivity masses, averaged over each edge's carriers at 300 K", "program": "The DFT code and BoltzTraP2 26.3.1", "known_error": "In our tests against HSE06 with spin–orbit coupling, r²SCAN's mean masses were 8% off for the electrons of 12 semiconductors and 13% off for the holes of nine, which were mostly too light."}, "notes": ["A carrier's mass is the harmonic mean over directions.", "The distance to the next band is the least at one k-point, among the states within 0.1 eV of the edge.", "Spin–orbit coupling on its heavy atoms can change the masses markedly.", "Spin–orbit coupling splits a degenerate valence top, and can make the holes' density-of-states mass lighter.", "The remaining notes are on the crystal's structure and ground state.", "Nearly all the compounds of Ra from which the hull is built are copies of like elements' compounds, so a missing competing phase is likelier than usual.", "With spin–orbit coupling a gap in r²SCAN+rVV10 is usually too narrow, so it needn't be nearer the real one than the gap without."], "caution": "The crystal's structure or ground state is in some doubt; see the notes after the results.", "values": {"electron_mass_mₑ": 0.044, "electron_masses_by_direction_mₑ": {"in the ab plane": 0.03, "along c": 0.38}, "electron_density_of_states_mass_mₑ": 0.062, "effective_density_of_conduction_states_at_300_K_per_cm3": 3.9e+17, "conduction_bottom_at": "A", "distance_to_the_next_conduction_band_eV": 1.48, "hole_mass_mₑ": 0.22, "hole_masses_by_direction_mₑ": {"in the ab plane": 0.16, "along c": 1.2}, "hole_density_of_states_mass_mₑ": 0.48, "effective_density_of_valence_states_at_300_K_per_cm3": 8.3e+18, "valence_top_at": "A", "distance_to_the_next_valence_band_eV": 0.0}, "structure": {"cell": {"a": 4.599, "c": 5.518}, "sites": [["Ra", "1a", 0, 0, 0], ["Ga", "1b", "1/3", "2/3", 0.4262], ["Sn", "1c", "2/3", "1/3", 0.5416], ["H", "1b", "1/3", "2/3", 0.116]], "relaxed_in": "r²SCAN+rVV10", "starting_structure": "a guess, made by putting other elements into another crystal's structure, with its cell estimated from like compounds, by learned potentials and a fit to DFT's volumes"}, "ground_state": {"method": "r²SCAN+rVV10", "program": "dft", "energy_above_hull_meV_per_atom": 0, "magnetic_order": "none"}, "notes_on_the_results": {"notes": ["Two bands meet at the valence top, to within 5 meV.", "The remaining notes are on the crystal's structure and ground state.", "In r²SCAN+rVV10, a gap as narrow as this crystal's is often half the real one, or less."]}, "run_times": {"this_property": ["r²SCAN+rVV10 single point with band energies, 6 runs (4 atoms, 288 k-points): from 29 s (bands at 62 k-points) to 56 s (bands at 320 k-points) on 4 vCPUs (Intel Xeon), summing to 3.6 min.", "BoltzTraP2, band interpolation and Boltzmann transport (4 atoms, 4 bands, 641 irreducible k-points): 25 s on 4 vCPUs (AMD EPYC).", "Together these used 16 vCPU-minutes."]}}